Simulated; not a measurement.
{"material": "perovskite CdSnO₃, stress-free", "wanted": "its energy against competing phases", "series": ["perovskite ASnO₃, stress-free: A changes", "perovskite CdMO₃, stress-free: M changes"], "method": "Plane-wave PAW DFT in VASP 6.6.1 (a patched build, r10), at 0 K and without spin, in a neutral periodic cell, Cd₄Sn₄O₁₂. It has a cutoff of 600 eV, mostly the GW potentials, a correction for Pulay stress, and 16 k-points, moved a quarter of a step off Γ. The learned potential PET-MAD searched for distortions from 34 shaken starts, and PBEsol relaxed its lowest minimum. Each functional relaxed the atoms and the lattice itself, and went on downhill wherever a vibration at Γ was unstable, alone or with a strain, whose stiffness was taken from the learned potential. So only distortions with this cell's period were tried. Each other phase has its own search and relaxations, in a cell and on a k-mesh of its own. The ilmenite-type, 4H hexagonal and defect-pyrochlore cells had no test of their vibrations in DFT. HSE06's energies are for the r²SCAN+rVV10 structures, as PBEsol's on a fine k-mesh plus the hybrid's change from it on a coarse one.", "definitions": "A formula unit is that of the undoped host, CdSnO₃, with its share of any added or missing atoms. Energies have no zero-point or thermal part, and no surfaces. A cell's framework is the bonds of the cations on Sn's sites, up to 1.3 times each one's mean length. The cell counts as its phase while it keeps most of the ideal framework's bonds, gains few others, and keeps roughly its shape, so it may be tilted, distorted, or rebuilt around a dopant. Coordinations are Hoppe's effective ones.", "known_errors": ["These energies have no check against measurements for such oxides.", "In four cases, finer k-meshes moved these energies by up to 1.5 meV per formula unit (6% of that difference), and HSE06's by up to 4 meV (1% of that one).", "The learned potential slightly favours polar forms. Of the first 135 cells that were searched again from another seed, two ended lower, by 1 and 4 meV per formula unit. "], "the ilmenite-type phase's energy over the perovskite one's, in meV per formula unit": {"r²SCAN+rVV10": 9.9, "PBEsol": -81.8, "LDA": -33.9, "HSE06": -110.3, "methods_agree_on_the_sign": "no"}, "the 4H hexagonal phase's energy over the perovskite one's, in meV per formula unit": {"r²SCAN+rVV10": 400.6, "PBEsol": 276.9, "LDA": 347.5, "HSE06": 256.3, "methods_agree_on_the_sign": "yes"}, "the defect-pyrochlore phase's energy over the perovskite one's, in meV per formula unit": {"r²SCAN+rVV10": 1242.5, "PBEsol": 1054.6, "LDA": 1155.7, "HSE06": 1139.1, "methods_agree_on_the_sign": "yes"}, "each_phase_in_r²SCAN+rVV10": {"perovskite": {"space_group": "Pnma", "a_b_c_A": [3.908, 3.908, 3.942], "volume_per_formula_unit_A3": 60.17, "mean_bond_A_and_coordination": {"Cd": [2.343, 5.7], "Sn": [2.065, 6.0]}, "framework's_bonds": {"ideal": 24, "lost": 0, "new": 0}, "largest_shift_from_an_ideal_site_A": 0.68, "HSE06_gap_eV": 2.65}, "ilmenite-type": {"space_group": "R-3", "a_b_c_A": [5.469, 5.469, 14.92], "volume_per_formula_unit_A3": 64.42, "mean_bond_A_and_coordination": {"Cd": [2.299, 5.5], "Sn": [2.077, 6.0]}, "framework's_bonds": {"ideal": 12, "lost": 0, "new": 0}, "largest_shift_from_an_ideal_site_A": 0.07, "HSE06_gap_eV": 2.87}, "4H hexagonal": {"space_group": "P31c", "a_b_c_A": [5.538, 5.538, 9.863], "volume_per_formula_unit_A3": 65.49, "mean_bond_A_and_coordination": {"Cd": [2.258, 4.7], "Sn": [2.072, 5.9]}, "framework's_bonds": {"ideal": 24, "lost": 0, "new": 0}, "largest_shift_from_an_ideal_site_A": 1.21, "HSE06_gap_eV": 2.52}, "defect-pyrochlore": {"space_group": "Fd-3m", "a_b_c_A": [10.277, 10.277, 10.277], "volume_per_formula_unit_A3": 67.83, "mean_bond_A_and_coordination": {"Cd": [2.434, 6.0], "Sn": [2.05, 6.0]}, "framework's_bonds": {"ideal": 24, "lost": 0, "new": 0}, "largest_shift_from_an_ideal_site_A": 0.28, "HSE06_gap_eV": 0.83}}, "run_times": ["a search with the learned potential PET-MAD, 4 runs (10 to 20 atoms): 29 to 75 s each on 16 vCPUs (AMD EPYC, Intel Xeon).", "PBEsol relaxation in VASP, 8 runs (10 to 20 atoms): 35 to 235 s each on 16 vCPUs (AMD EPYC).", "PBEsol forces on displaced atoms in VASP, 2 runs (20 atoms): 582 to 672 s each on 16 vCPUs (AMD EPYC).", "r²SCAN+rVV10 relaxation in VASP, 4 runs (10 to 20 atoms): 174 to 555 s each on 16 vCPUs (AMD EPYC, Intel Xeon).", "PBEsol permittivity and Born charges by perturbation theory in VASP, 2 runs (20 atoms): 976 to 1,156 s each on 16 vCPUs (AMD EPYC).", "r²SCAN+rVV10 forces on displaced atoms in VASP, 3 runs (20 atoms): 573 to 661 s each on 16 vCPUs (AMD EPYC, Intel Xeon).", "r²SCAN+rVV10 relaxation under constant forces in VASP (20 atoms): 959 s on 16 vCPUs (Intel Xeon).", "r²SCAN+rVV10 levels on a fine mesh in VASP (20 atoms): 418 s on 16 vCPUs (AMD EPYC).", "PBEsol relaxation under constant forces in VASP (20 atoms): 209 s on 16 vCPUs (Intel Xeon).", "PBEsol levels on a fine mesh in VASP, 5 runs (10 to 20 atoms): 69 to 238 s each on 16 vCPUs (AMD EPYC).", "LDA relaxation in VASP, 4 runs (10 to 20 atoms): 37 to 142 s each on 16 vCPUs (AMD EPYC, Intel Xeon).", "LDA forces on displaced atoms in VASP (20 atoms): 459 s on 16 vCPUs (Intel Xeon).", "LDA permittivity and Born charges by perturbation theory in VASP (20 atoms): 771 s on 16 vCPUs (AMD EPYC).", "LDA relaxation under constant forces in VASP (20 atoms): 256 s on 16 vCPUs (AMD EPYC).", "LDA levels on a fine mesh in VASP (20 atoms): 193 s on 16 vCPUs (AMD EPYC).", "HSE06 single point in VASP, 4 runs (10 to 20 atoms): 330 to 1,301 s each on 32 vCPUs (AMD EPYC, Intel Xeon).", "dielectric-dependent hybrid single point in VASP (20 atoms): 441 s on 32 vCPUs (AMD EPYC)."]}